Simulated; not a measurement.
{"film": "amorphous In–Zn oxide (In:Zn = 2:1)", "defect": "one added O", "series": "Added O atoms in amorphous In–Zn oxide (In:Zn = 2:1), from site to site", "method": "Plane-wave PAW DFT in our DFT code, at the one k-point (¼, ¼, ¼) and at the film's own fixed lattice. r²SCAN found the structures, with the middle of a smooth cutoff at 330 eV in the searches and then at 540 eV. HSE06, DD-PBE0 and HISS are single points at those structures, at 510 eV. DD-PBE0 has 1/ε∞ = 0.246 of exact exchange, by the film's calculated ε∞, and HISS is a double range-separated hybrid. An even number of electrons was relaxed without spin, and then tested for a lower magnetic state in r²SCAN, but in the hybrids only at a peroxide's saddles with a narrow gap. \"HSE06, relaxed\" is no single point, but has each structure converged again in HSE06. At each charge DFT relaxed starting structures about the site. Where a first round of those gave a form of the wanted sort, with an even number of electrons, a learned potential proposed more. The lowest form of that sort was taken, which needn't be the lowest in the cell. Where hops were searched, it then settled, step by step, into any lower minimum that it reaches with its charge kept, either over less than 0.2 eV or, if that minimum is no hop away, by a way no higher than its lowest hop. The film wasn't annealed about it. At −2 the added O is an oxide ion like the rest, and is taken to be the one that is left over when all O are matched to the perfect film's sites by the least movement. At 0 two O are bonded, as a peroxide. The first starts lay within about 3.5 Å of the chosen O, and were followed wherever they relaxed to. The charge −1, which has one hole within 4.2 Å of the added O, was searched from their forms. A single hole counts as trapped if two atoms have at least 0.45 of its spin in r²SCAN, by Hirshfeld's moments. r²SCAN tends to spread a hole, and to distort the film too little about it. It may find none where a hybrid would, and the hybrids' single points may bind one too weakly. That, or a missed form, would make the correlation energy U too low. So a hole was also relaxed in HSE06 directly, with the metals pushed back from one O near the defect, and the spin set there. It began from r²SCAN's lowest minimum, or from the form with no hole, and r²SCAN's starts may include its result. In \"HSE06, relaxed\", levels and comparisons between sites take the lower of the two forms, unless that hole went over 4.2 Å away. Where it's over 0.1 eV the lower, those comparisons leave out the other methods' values that involve this charge, as a film's means always do. They leave out those values in every method where HSE06's hole didn't stay at the defect, and r²SCAN's lies over 0.2 eV above one that spread or went elsewhere. A hop moves the defect by over 1.5 Å, or changes which anions are bonded to each other. It keeps its charge all the way, and in r²SCAN has a barrier back of at least 0.15 eV. Ways on which the charge leaves for a band weren't aimed at, and don't count. An oxide ion often moves by pushing on the next, so any O within 3 Å of it may make that move. But where the spare's own place moves no more than 1.5 Å, it's called a rearrangement, and isn't ranked among the ion's hops. A peroxide's paths were searched without spin, so a lower one on which its two holes part would be missed. A hop's barrier is r²SCAN's highest saddle over the start, with no zero-point energy or correction for images. Where it has several, those within 0.1 eV of that one were tested too, and some lower ones, as where its prefactor is large. So was every saddle at which a peroxide's bond is over 1.6 Å long, or shared with a third O, as the hybrids raise those. Its rate adds the waiting time over any of them that lengthens the wait by a quarter or more in some method. An untested one may still be the slowest. A rate is along that one way, and counts no time in any minimum but the start. A hop's end may fall further. A single hop may be undone, so these aren't the activation energies of diffusion. Climbing-image nudged elastic bands (NEBs) ran towards the likeliest neighbouring minima. A saddle was sought at each hump, and any that converged was relaxed down both sides, until saddles, or NEBs with no hump, joined the two ends, or a few rounds had run. The lowest hops found are given, with each sort of end in turn. Rates are from harmonic transition-state theory with quantum modes and no thermal expansion, times Skodje and Truhlar's tunnelling factor for a parabolic barrier. A prefactor is one saddle's rate divided by exp(−barrier/kT), so it includes the zero-point energy, which the barrier leaves out. Every method's rate has r²SCAN's prefactor, in which any other mode within 15 cm⁻¹ of zero counts as 15. The modes are the whole cell's, at the lower cutoff. Structures and charges are r²SCAN's. A way that was still unjoined after a few rounds of NEBs was dropped, unless those put it under every joined hop, in which case more were run. In, Ga and Zn count as bonded to O, F or N within 2.65, 2.35 and 2.5 Å, and to Cl within 0.35 more. Two anions are bonded within 2.1 Å, or 2.3 with Cl. A metal's count of O leaves out an added O₂. Its bond to O is broken or made if it passes that length by 0.15 Å on both sides.", "film's_making": "The film is modelled by 8 cubic, periodic and stoichiometric cells of 168 atoms, with no surface and no hydrogen of their own. A learned potential cooled each from a melt, at 30 K/ps from 1,900 to 700 K, at no pressure. Most compositions were cooled more slowly, but those like this one then tend to crystallise. r²SCAN relaxed the cells to zero pressure, though a cube keeps a shear stress of about 1 GPa, and aged them: it put a vacancy (neutral, and +2) or a proton at each O, or a hydride beside each metal atom, relaxed, undid that and relaxed again, and kept any form that was over 0.04 eV lower with no O–O or metal–metal bond. A wider search can still find lower ones. A sputtered or ALD film isn't made so, and its structure may differ.", "known_errors": "At 14 sites of seven such defects in two compositions, r²SCAN's search was repeated with about twice the starts and paths. Two, of F and Cl in an O's place, found lower starts and hadn't ended. Of the others' 14 lowest barriers, eight stayed within 0.05 eV, and six fell, by 3 to 23%, so a lower hop is often missed. Converged again in cells four times as large, in r²SCAN at the lower cutoff, 13 barriers moved by 0.06 eV (root mean square; 4% of their mean), and one of them by about 20%. Another, which moves 26 atoms, didn't converge there. At the same structures, 94 r²SCAN barriers, none of them O₂'s, differed in VASP by 0.05 eV (root mean square; 4% of their mean), and the oxide ion's by 9%. Against the RPA at the same structures, 131 barriers of F, Cl, N₂ and the oxide ion differed by 8% in r²SCAN, 4% in HSE06, 5% in DD-PBE0 and 14% in HISS (root mean squares, over their mean of 1.3 eV). But 31 of a peroxide were on average 5% under the RPA's in r²SCAN, and 28% over it in HSE06, 33% in DD-PBE0 and 55% in HISS. These defects' prefactors weren't tested, and nor was the harmonic approximation.", "lab_check": "We know of no measured barrier or rate that is surely this defect's, so these values are unchecked.", "cell": {"atoms": "In48 Zn24 O96", "side_Å": 13.05, "film's_density_g/cm³": 6.48}, "site": "cell 1, site 95, an O that was chosen at random, apart from its cell's others", "charges": [{"charge": "−2", "start": {"it_is": "an oxide ion", "its_anions": [{"atom": "O", "its_metals_(and_how_many_O_each_has)": "Zn at 1.90 Å (5 O), Zn at 1.98 Å (5 O), In at 2.10 Å (5 O)", "Bader_charge_e": -1.28}]}, "other_charges'_lowest_forms,_with_electrons_at_the_conduction_edge": {"0": {"away_Å": 5.7, "over_this_start,_with_that_move_but_no_barrier_eV": {"r²SCAN": 1.33, "HSE06": 1.5, "DD-PBE0": 2.09, "HISS": 2.32, "HSE06, relaxed": 1.6}}, "−1": {"away_Å": 0.2, "over_this_start,_with_that_move_but_no_barrier_eV": {"r²SCAN": 0.56, "HSE06": 1.17, "DD-PBE0": 1.47, "HISS": 1.74, "HSE06, relaxed": 1.16}}}, "search": "43 relaxations at neighbouring places, 23 NEBs and 21 saddles, some of which may be the same", "hops": [{"hop": "the spare oxide ion moves on", "the_spare's_place_moves,_whichever_O_takes_it,_by_Å": 2.71, "saddles_on_the_way": 4, "film's_change": {"furthest_move": "O by 2.49 Å", "move_over_0.5_Å": "6 O, 4 Zn and 3 In", "bonds_broken": "6 In–O and 6 Zn–O", "bonds_made": "6 In–O and 3 Zn–O"}, "saddle": {"its_unstable_mode_moves_most": "O", "moving_O's_metals": "Zn at 1.97 Å (4 O), Zn at 1.97 Å (4 O), In at 2.03 Å (4 O)", "atoms_within_3.5_Å_of_the_moving_O_xyz": "O 0.00 0.00 0.00; Zn -0.48 1.24 1.45; Zn -0.64 -0.58 -1.77; In 2.02 0.15 0.18; O -2.30 0.31 1.07; O 1.24 -0.62 -2.26; O 1.34 0.95 2.12; In -2.00 -1.74 1.06; O -1.99 -1.91 -1.05; In -2.66 1.65 -0.71; O -1.12 3.04 -0.37; O -2.09 0.56 -2.60; O -0.45 -3.01 1.52", "imaginary_wavenumber_cm⁻¹": 78}, "end": {"it_is": "an oxide ion", "its_anions": [{"atom": "O", "its_metals_(and_how_many_O_each_has)": "Zn at 1.98 Å (4 O), Zn at 2.01 Å (4 O), In at 2.11 Å (5 O), In at 2.64 Å (6 O)", "Bader_charge_e": -1.26}]}, "end_over_the_start_eV": {"r²SCAN": 0.49, "HSE06": 0.58, "DD-PBE0": 0.58, "HISS": 0.73, "HSE06, relaxed": 0.56}, "barrier_eV": {"r²SCAN": 0.74, "HSE06": 0.77, "DD-PBE0": 0.77, "HISS": 0.85, "HSE06, relaxed": 0.76}, "barrier's_range_across_methods": {"eV": 0.11, "percent_of_their_mean": 14}, "zero-point_change_eV": -0.02, "rates": {"100 °C": {"prefactor_THz": 14.0, "log10_of_the_rate_per_second": {"r²SCAN": 3.2, "HSE06": 2.8, "DD-PBE0": 2.8, "HISS": 1.7, "HSE06, relaxed": 2.9}, "range_in_decades": 1.4}, "250 °C": {"prefactor_THz": 13.0, "log10_of_the_rate_per_second": {"r²SCAN": 6.0, "HSE06": 5.7, "DD-PBE0": 5.7, "HISS": 5.0, "HSE06, relaxed": 5.8}, "range_in_decades": 1.0}, "400 °C": {"prefactor_THz": 12.0, "log10_of_the_rate_per_second": {"r²SCAN": 7.6, "HSE06": 7.4, "DD-PBE0": 7.4, "HISS": 6.8, "HSE06, relaxed": 7.4}, "range_in_decades": 0.8}}, "notes": ["Much of the cell rearranges on the way, so its barrier and prefactor may depend strongly on the cell's size."]}, {"hop": "the spare oxide ion moves on", "the_spare's_place_moves,_whichever_O_takes_it,_by_Å": 4.63, "saddles_on_the_way": 3, "film's_change": {"furthest_move": "O by 2.53 Å", "move_over_0.5_Å": "7 O, 3 In and 1 Zn", "bonds_broken": "6 In–O and 2 Zn–O", "bonds_made": "7 In–O and 1 Zn–O"}, "saddle": {"its_unstable_mode_moves_most": "O", "moving_O's_metals": "Zn at 2.08 Å (4 O), In at 2.09 Å (7 O), In at 2.10 Å (5 O)", "atoms_within_3.5_Å_of_the_moving_O_xyz": "O 0.00 0.00 0.00; Zn -1.25 0.65 -1.54; In 0.89 -1.31 1.37; In 1.24 1.67 0.21; O -0.30 2.27 -1.26; O -1.27 -1.60 1.83; O 1.91 -1.95 -0.52; O 2.56 0.28 1.19; In 0.99 -1.37 -2.34; In -2.64 -0.15 1.27; O -0.93 -0.86 -2.76; O -2.93 -0.20 -0.81; O 0.55 2.56 2.05; O -2.62 1.95 1.13", "imaginary_wavenumber_cm⁻¹": 101}, "end": {"it_is": "an oxide ion", "its_anions": [{"atom": "O", "its_metals_(and_how_many_O_each_has)": "In at 2.13 Å (5 O), In at 2.17 Å (5 O), Zn at 2.18 Å (4 O), In at 2.21 Å (7 O)", "Bader_charge_e": -1.29}]}, "end_over_the_start_eV": {"r²SCAN": 0.64, "HSE06": 0.61, "DD-PBE0": 0.61, "HISS": 0.62, "HSE06, relaxed": 0.57}, "barrier_eV": {"r²SCAN": 0.84, "HSE06": 0.81, "DD-PBE0": 0.81, "HISS": 0.86, "HSE06, relaxed": 0.8}, "barrier's_range_across_methods": {"eV": 0.06, "percent_of_their_mean": 7}, "zero-point_change_eV": 0.01, "rates": {"100 °C": {"prefactor_THz": 1.1, "log10_of_the_rate_per_second": {"r²SCAN": 0.7, "HSE06": 1.1, "DD-PBE0": 1.0, "HISS": 0.5, "HSE06, relaxed": 1.2}, "range_in_decades": 0.8}, "250 °C": {"prefactor_THz": 1.1, "log10_of_the_rate_per_second": {"r²SCAN": 4.0, "HSE06": 4.2, "DD-PBE0": 4.2, "HISS": 3.8, "HSE06, relaxed": 4.4}, "range_in_decades": 0.6}, "400 °C": {"prefactor_THz": 1.1, "log10_of_the_rate_per_second": {"r²SCAN": 5.8, "HSE06": 6.0, "DD-PBE0": 6.0, "HISS": 5.6, "HSE06, relaxed": 6.1}, "range_in_decades": 0.4}}}], "barriers_of_the_other_hops_that_were_found,_in_r²SCAN_at_the_lower_cutoff_eV": [0.88, 1.95, 2.4], "notes": ["In r²SCAN, another charge's lowest form lies under the top of every hop that was found, so it may sooner change its charge. Doing so in place may take more."]}, {"charge": "0", "start": {"it_is": "a peroxide ion", "bonds": ["O–O at 1.489 Å"], "its_anions": [{"atom": "O", "its_metals_(and_how_many_O_each_has)": "In at 2.21 Å (7 O), In at 2.27 Å (6 O), In at 2.27 Å (6 O)", "Bader_charge_e": -0.74}, {"atom": "O", "its_metals_(and_how_many_O_each_has)": "In at 2.09 Å (5 O), In at 2.36 Å (5 O), In at 2.64 Å (7 O)", "Bader_charge_e": -0.68}]}, "other_charges'_lowest_forms,_with_electrons_at_the_conduction_edge": {"−1": {"away_Å": 5.7, "over_this_start,_with_that_move_but_no_barrier_eV": {"r²SCAN": -0.77, "HSE06": -0.34, "DD-PBE0": -0.62, "HISS": -0.58, "HSE06, relaxed": -0.44}}, "−2": {"away_Å": 5.7, "over_this_start,_with_that_move_but_no_barrier_eV": {"r²SCAN": -1.33, "HSE06": -1.5, "DD-PBE0": -2.09, "HISS": -2.32, "HSE06, relaxed": -1.6}}}, "search": "36 relaxations at neighbouring places, 12 NEBs and 16 saddles, some of which may be the same", "hops": [{"hop": "the O–O bond passes to another pair of O", "saddles_on_the_way": 1, "film's_change": {"furthest_move": "O by 1.37 Å", "move_over_0.5_Å": "1 O and 1 In", "bonds_made": "1 In–O"}, "saddle": {"its_unstable_mode_moves_most": "O", "bonds": ["O–O at 1.941 Å", "O–O at 1.963 Å"], "its_anions": [{"atom": "O", "its_metals_(and_how_many_O_each_has)": "In at 2.18 Å (6 O), In at 2.25 Å (6 O), In at 2.26 Å (6 O), In at 2.47 Å (6 O)", "Bader_charge_e": -1.03}, {"atom": "O", "its_metals_(and_how_many_O_each_has)": "Zn at 1.96 Å (4 O), In at 2.11 Å (5 O), In at 2.27 Å (5 O)", "Bader_charge_e": -1.03}, {"atom": "O", "its_metals_(and_how_many_O_each_has)": "In at 2.11 Å (6 O), In at 2.23 Å (5 O)", "Bader_charge_e": -0.68}], "moving_O's_metals": "In at 2.11 Å (6 O), In at 2.23 Å (5 O)", "atoms_within_3.5_Å_of_the_moving_O_xyz": "O 0.00 0.00 0.00; O 0.84 -1.68 0.51; O -0.88 1.70 -0.43; In 0.09 -1.14 -1.78; In 0.63 1.72 1.27; Zn -2.41 0.77 -1.24; O 1.72 0.27 2.26; In 0.20 -1.30 2.56; O -1.96 -0.87 -2.25; O 3.15 0.06 -0.67; In 2.96 -1.14 1.04; O -1.91 -1.20 2.53; O 1.63 3.06 0.10", "imaginary_wavenumber_cm⁻¹": 304}, "end": {"it_is": "a peroxide ion", "bonds": ["O–O at 1.488 Å"], "its_anions": [{"atom": "O", "its_metals_(and_how_many_O_each_has)": "Zn at 1.98 Å (4 O), In at 2.11 Å (5 O)", "Bader_charge_e": -0.71}, {"atom": "O", "its_metals_(and_how_many_O_each_has)": "In at 2.20 Å (4 O), In at 2.23 Å (6 O)", "Bader_charge_e": -0.7}]}, "end_over_the_start_eV": {"r²SCAN": -0.22, "HSE06": -0.22, "DD-PBE0": -0.22, "HISS": -0.2, "HSE06, relaxed": -0.33}, "barrier_eV": {"r²SCAN": 0.64, "HSE06": 1.05, "DD-PBE0": 1.06, "HISS": 1.42, "HSE06, relaxed": 1.04}, "barrier's_range_across_methods": {"eV": 0.78, "percent_of_their_mean": 75}, "zero-point_change_eV": -0.06, "rates": {"100 °C": {"prefactor_THz": 54.0, "log10_of_the_rate_per_second": {"r²SCAN": 5.1, "HSE06": -0.4, "DD-PBE0": -0.5, "HISS": -5.4, "HSE06, relaxed": -0.3}, "range_in_decades": 10.5}, "250 °C": {"prefactor_THz": 42.0, "log10_of_the_rate_per_second": {"r²SCAN": 7.5, "HSE06": 3.5, "DD-PBE0": 3.4, "HISS": 0.0, "HSE06, relaxed": 3.6}, "range_in_decades": 7.5}, "400 °C": {"prefactor_THz": 38.0, "log10_of_the_rate_per_second": {"r²SCAN": 8.8, "HSE06": 5.7, "DD-PBE0": 5.7, "HISS": 3.0, "HSE06, relaxed": 5.8}, "range_in_decades": 5.8}}}], "barriers_of_the_other_hops_that_were_found,_in_r²SCAN_at_the_lower_cutoff_eV": [0.86, 1.18, 1.33, 1.34, 1.38, 1.78], "notes": ["r²SCAN's search also met a minimum 0.32 eV under the start, with the defect 2.6 Å away and 3 of the atoms moved by over 0.5 Å.", "In r²SCAN, HSE06, DD-PBE0, HISS and relaxed HSE06, another charge's lowest form lies under the top of every hop that was found, so it may sooner change its charge in a film that has free electrons. Doing so in place may take more."]}], "note_on_the_runs": "A run of rough relaxations has up to four, with the time of all and the steps of the longest.", "run_times": ["rough r²SCAN relaxations of a search, in our DFT code, 21 runs (169 atoms): 283 to 1,877 s each on 4 vCPUs (AMD EPYC, Intel Xeon).", "rough r²SCAN bands, with their saddles and descents, in our DFT code, 35 runs (169 atoms): 253 to 4,586 s each on 4 vCPUs (AMD EPYC, Intel Xeon).", "r²SCAN saddle search and single point, in our DFT code, 3 runs (169 atoms): 319 to 632 s each on 8 vCPUs (Intel Xeon).", "single points in HSE06, DD-PBE0, HISS, with the search for lower states, in our DFT code, 6 runs (169 atoms): 38 to 71 s each on one H100.", "HSE06 saddle search and single point, in our DFT code, 3 runs (169 atoms): 28 to 34 s each on one H100.", "r²SCAN relaxation and single point, in our DFT code, 3 runs (169 atoms): 328 to 671 s each on 8 vCPUs (Intel Xeon).", "HSE06 relaxation and single point, in our DFT code, 3 runs (169 atoms): 21 to 22 s each on one H100.", "the whole cell's rough r²SCAN force constants, by finite differences, in our DFT code, 5 runs (169 atoms): 169 to 208 s each on one H100."]}